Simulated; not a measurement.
{"series": "Adsorption of compounds of Ga on bare C54-TiSi₂(001)", "what_changes": "the ligands", "about": "These values are gathered from the members' own records, and the series may have further members that aren't given here. A pair of members is compared in the methods that have both. The methods disagree on it if two put it in opposite orders, each by more than any stated margin, and it's otherwise too close to tell if one is within that margin. Signs are counted likewise. A percentage is null where the mean size is within the margin. Agreement between methods doesn't show that they're right.", "quantities": [{"quantity": "adsorption energy, in eV", "methods_and_checks": ["Plane-wave PAW DFT, with one adsorbate in a periodic slab's cell. A learned potential proposed the poses, r²SCAN+rVV10 relaxed the best, and the other functionals took its lowest structure, which they relaxed again on metals and left as it was elsewhere, so another form may be lower in them. Each value is for the lowest structure found in which the adsorbate stays whole, counted from the clean slab and the free adsorbate, and is negative for binding. A member that reacted in every start, or in effect in its lowest structure, is missing. Reactions weren't searched for and no barrier was calculated, so a member with no remark on a lower product may be only metastable too. Members can also differ in their cell, as each one's coverage shows, and unlike surfaces in their slab's thickness and in how fully they're ended."], "members": [{"member": "GaCl3", "note": "0.6 per nm²; Cl bonded to the surface's Ti at 2.48 Å; counted from a metastable form of the clean slab; counted from the monomer, though its vapour can be largely dimers; the search also met a lower product of a reaction, at -4.20 eV in r²SCAN+rVV10; its class is unchecked against measurements", "r²SCAN+rVV10": -3.31, "rev-vdW-DF2": -3.25}, {"member": "GaMe3", "note": "0.6 per nm²; Ga bonded to the surface's Si at 2.46 Å; counted from a metastable form of the clean slab; the search also met a lower product of a reaction, at -2.31 eV in r²SCAN+rVV10; its class is unchecked against measurements", "r²SCAN+rVV10": -1.55, "rev-vdW-DF2": -1.39, "optB88-vdW": -1.42}, {"member": "GaEt3", "note": "0.6 per nm²; Ga bonded to the surface's Ti at 2.92 Å; counted from a metastable form of the clean slab; the search also met a lower product of a reaction, at -2.68 eV in r²SCAN+rVV10; its class is unchecked against measurements", "r²SCAN+rVV10": -2.07, "rev-vdW-DF2": -1.92}], "agreement": {"margin": 0.05, "all methods": {"on_each_member's_sign": {"agree": 3, "disagree": 0}, "on_each_pair's_order": {"agree": 3, "disagree": 0}}, "rev-vdW-DF2 against r²SCAN+rVV10": {"on_each_member's_sign": {"agree": 3, "disagree": 0}, "on_each_pair's_order": {"agree": 3, "disagree": 0}, "mean_difference": 0.123, "mean_absolute_difference_as_percent_of_the_mean_size": 5.3, "mean_absolute_difference_in_changes_between_members_as_percent_of_their_mean_size": 5.7}}}]}